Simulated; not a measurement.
{"property": "segregation of a dopant, solute or vacancy to a planar fault", "host": "NiAl", "host_structure": "B2", "fault": "antiphase boundary on (1 1 0), with a shift of 1/2[1 -1 1]", "guest": "Ta on a site of Al", "series": ["Guests on sites of Al at the antiphase boundary on (1 1 0), with a shift of 1/2[1 -1 1] in B2 NiAl"], "definition": "A segregation energy is that of the cell with the guest at a site, less that with it at the reference, 11.2 Å from the fault's middle. A negative one means that the fault binds the guest. As the clean fault relaxed, its two sides moved 0.8 Å sideways from the ideal structure's.", "method": "r²SCAN, with plane waves and PAW, in a fixed periodic cell of 144 sites, in which the faults lie 24 Å apart and the guest 8.1 Å from its images. The learned potential PET-MAD, which knows no charge, relaxed 15 starts, with the guest or its neighbours pushed off each site. r²SCAN relaxed every atom, from each ideal site, keeping each start's symmetry. The plane waves faded out smoothly about a cutoff of 480 eV, with Gaussian smearing of 0.2 eV, and energies are taken to zero width. It was relaxed on 3×3×1 k-points, and its energy is on 9×8×2. The DFT code's search for lower electronic states ran on each final structure, on the coarser mesh, and included magnetic ones. PBEsol and RPBE repeated the main sites as single points on r²SCAN's structures, at 360 and 360 eV. The structures were scaled by 0.999 for PBEsol and 1.018 for RPBE, which brings the pure host to that functional's own volume. There is no spin–orbit coupling, and no vibration or temperature. Neighbours are listed out to 3.03 Å, or to 1.22 times the nearest one's distance if that is more.", "known_errors": "These segregation energies haven't been checked against measurements. Wider or longer cells, or denser k-meshes, moved the energies of ten substitutional solutes in nonmagnetic elemental metals by 0.005 eV (5%) on average, and at most by 0.02. Larger cells weren't tried in compounds. A search with three times the starts and no symmetry changed one of 13 cases drawn at random, none of them an interstitial, by over 0.01 eV. That was Ni in TiN, by 0.06, which can leave its site in several directions. A metal's expansion is an estimate, corrected by the finer mesh's stress and a guessed stiffness, and can differ by 0.05 Å from its relaxed structure's.", "segregation_energy_on_the_site_nearest_the_fault's_middle_eV": {"r2SCAN": -0.198, "PBEsol": -0.175, "RPBE": -0.163}, "agreement": "The methods agree on the sign. They span 0.035, or 20% of their mean size.", "sites": [{"height_ang": -1.08, "segregation_energy_eV": {"r2SCAN": -0.198, "PBEsol": -0.175, "RPBE": -0.163}, "r2SCAN": {"without_the_guest": {"neighbours_ang": "2 Ni at 2.449, 2 Ni at 2.477, 2 Ni at 2.484, 1 Ni at 2.497, 2 Al at 2.736, 2 Al at 2.827, 2 Al at 2.864", "bader_charge_e": 1.84}, "neighbours_ang": "1 Ni at 2.483, 2 Ni at 2.497, 2 Ni at 2.511, 2 Ni at 2.527, 2 Al at 2.733, 2 Al at 2.890, 1 Al at 2.906, 1 Al at 2.946", "move_off_the_site_ang": 0.1, "bader_charge_e": 0.94, "segregation_on_the_coarser_mesh_eV": -0.169}}, {"height_ang": -3.05, "segregation_energy_eV": {"r2SCAN": -0.144, "PBEsol": -0.137, "RPBE": -0.131}, "r2SCAN": {"without_the_guest": {"neighbours_ang": "2 Ni at 2.468, 6 Ni at 2.481, 2 Al at 2.827, 3 Al at 2.863, 1 Al at 2.890", "bader_charge_e": 1.96}, "neighbours_ang": "2 Ni at 2.487, 4 Ni at 2.505, 2 Ni at 2.513, 1 Al at 2.860, 1 Al at 2.876, 2 Al at 2.899, 1 Al at 2.906, 1 Al at 2.930", "move_off_the_site_ang": 0.02, "bader_charge_e": 1.14, "segregation_on_the_coarser_mesh_eV": -0.122}}, {"height_ang": -5.09, "segregation_energy_eV": {"r2SCAN": 0.038}, "r2SCAN": {"without_the_guest": {"neighbours_ang": "4 Ni at 2.478, 4 Ni at 2.482, 3 Al at 2.859, 2 Al at 2.864, 1 Al at 2.890", "bader_charge_e": 1.93}, "neighbours_ang": "2 Ni at 2.497, 4 Ni at 2.504, 2 Ni at 2.508, 4 Al at 2.897, 1 Al at 2.907, 1 Al at 2.931", "move_off_the_site_ang": 0.01, "bader_charge_e": 1.14, "segregation_on_the_coarser_mesh_eV": 0.056}}, {"height_ang": -9.14, "segregation_energy_eV": {"r2SCAN": -0.02}, "r2SCAN": {"without_the_guest": {"neighbours_ang": "8 Ni at 2.479, 5 Al at 2.864, 1 Al at 2.869", "bader_charge_e": 1.94}, "neighbours_ang": "8 Ni at 2.503, 3 Al at 2.901, 3 Al at 2.906", "move_off_the_site_ang": 0.0, "bader_charge_e": 1.14, "segregation_on_the_coarser_mesh_eV": -0.014}}, {"height_ang": -11.16, "role": "the reference", "stands_at_eV": 0.0, "r2SCAN": {"without_the_guest": {"neighbours_ang": "8 Ni at 2.481, 6 Al at 2.864", "bader_charge_e": 1.94}, "neighbours_ang": "4 Ni at 2.502, 4 Ni at 2.506, 3 Al at 2.901, 3 Al at 2.905", "move_off_the_site_ang": 0.0, "bader_charge_e": 1.14}}], "relaxation_volume_at_the_reference_from_the_cell's_pressure_r2SCAN_ang3": 6.9, "clean_fault_r2SCAN": {"energy_mJ_per_m2": 550, "expansion_along_the_normal_ang": 0.09, "volume_for_each_site_ang3": 11.79}, "perfect_crystal_r2SCAN": {"space_group": "Pm-3m (221)", "unstrained_cell_to_which_the_indices_refer": {"a_ang": 2.864, "b_ang": 2.864, "c_ang": 2.864, "alpha": 90.0, "beta": 90.0, "gamma": 90.0}, "bulk_modulus_at_fixed_shape_and_sites_GPa": 176}, "structures_r2SCAN": {"about": "The atoms are those nearest the guest, in Å from it, with z along the fault's normal.", "cell_ang": [[0.0, 8.1, 0.0], [-8.592, 0.0, 0.0], [-1.432, -2.842, 24.389]], "at_a_height_of_-1.08_ang": ["Ta 0.000 0.000 0.000", "Ni -0.002 1.301 2.114", "Ni -1.478 -2.010 -0.058", "Ni 1.478 -2.012 -0.057", "Ni 1.431 2.060 -0.064", "Ni -1.435 2.061 -0.066", "Ni -1.415 0.033 -2.094", "Ni 1.413 0.031 -2.095", "Al -1.482 -0.778 2.161", "Al 1.481 -0.779 2.161", "Al 2.887 0.023 -0.101", "Al -2.890 0.024 -0.102", "Al -0.001 -2.018 -2.090", "Al -0.001 2.072 -2.094", "Ni -0.001 -2.735 2.029", "Ni 2.841 1.279 2.043", "Ni -2.844 1.280 2.043", "Al -0.001 -4.007 -0.121", "Al 2.867 -1.993 -2.085", "Al -2.870 -1.992 -2.085", "Al 2.863 2.046 -2.088", "Al -2.867 2.046 -2.087", "Al -0.001 0.039 -4.122", "Al -1.426 3.318 2.102", "Al 1.425 3.318 2.102", "Ni 0.000 -0.757 4.118", "Ni -2.891 -2.794 2.073", "Ni 2.892 -2.795 2.072", "Al -1.445 1.267 4.097", "Al 1.444 1.268 4.096"], "at_the_reference": ["Ta 0.000 0.000 0.000", "Ni 1.444 2.042 0.002", "Ni -1.446 2.043 0.002", "Ni -1.444 -2.042 0.003", "Ni 1.445 -2.043 0.003", "Ni 1.442 -0.005 2.049", "Ni -1.440 -0.001 -2.051", "Ni -1.442 -0.004 2.050", "Ni 1.440 -0.001 -2.052", "Al 2.899 -0.001 -0.001", "Al -2.899 -0.001 -0.002", "Al 0.000 2.048 2.058", "Al 0.000 2.049 -2.059", "Al 0.000 -2.050 -2.058", "Al 0.000 -2.052 2.057", "Al 0.000 4.049 0.000", "Al 2.868 2.018 2.032", "Al -2.868 2.019 2.032", "Al 2.867 2.021 -2.034", "Al 2.868 -2.022 -2.033", "Al -2.868 2.021 -2.034", "Al -2.868 -2.021 -2.034", "Al -2.868 -2.024 2.033", "Al 2.868 -2.024 2.032", "Al 0.000 0.000 -4.063", "Al -0.001 0.003 4.066"]}, "run_times": ["r²SCAN relaxation of the perfect crystal, in the DFT code (2 atoms): 16 s on 8 vCPUs (AMD EPYC).", "a search of a boundary's structures on the learned potential PET-MAD (24 atoms): 40 s on 16 vCPUs (AMD EPYC).", "r²SCAN relaxation of a fault, with single points of it and of the perfect crystal, in the DFT code (24 atoms): 543 s on 16 vCPUs (AMD EPYC).", "a search of a guest's sites and forms on the learned potential PET-MAD (144 atoms): 57 s on 16 vCPUs (AMD EPYC).", "r²SCAN runs of the wide cell without a guest, in the DFT code, 2 runs (144 atoms): 350 to 497 s each on 16 vCPUs (AMD EPYC).", "r²SCAN relaxation and single point of a guest at one site, in the DFT code, 5 runs (144 atoms): 851 to 1,037 s each on 32 vCPUs (AMD EPYC).", "PBEsol search for the perfect crystal's volume, in the DFT code (2 atoms): 5 s on 8 vCPUs (AMD EPYC).", "PBEsol single points on r²SCAN's structures, in the DFT code, 3 runs (144 atoms): 590 to 658 s each on 16 vCPUs (AMD EPYC, Intel Xeon).", "RPBE search for the perfect crystal's volume, in the DFT code (2 atoms): 7 s on 8 vCPUs (AMD EPYC).", "RPBE single points on r²SCAN's structures, in the DFT code, 3 runs (144 atoms): 711 to 757 s each on 16 vCPUs (AMD EPYC, Intel Xeon)."]}